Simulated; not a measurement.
{"material": "P6₃/mmc Ti(10-11) on Pmc2₁ AlGaN₂(010) [wurtzite (10-10)]", "family": "metals on semiconductors and insulators", "design": {"substrate": "AlGaN2", "film": "Ti", "fit": 1}, "method": "One abrupt interface between two stoichiometric slabs in vacuum, at 0 K, with the film strained to the substrate. Indices are on the axes of each space group's standard setting. Each crystal was relaxed beforehand in r²SCAN+rVV10 in VASP. The learned potential PET-MAD ranked its faces and endings, and with D3 chose the arrangement, and but for magnetic metals and some other magnets set the film's thinning and inner displacements and each slab's far face, which DFT holds as they are. r²SCAN+rVV10 in our DFT code (PAW, 480 eV, dipole correction) relaxed up to 6 Å on each side of the interface, and the same atoms of each slab alone, for up to three pairs of endings. The values are those of the pair with the highest work of separation less the cost of its two cuts, which is the potential's less what the bare slabs gain in DFT. Band edges are those of the unstrained bulk crystals in HSE06, plus any spin–orbit shift from r²SCAN in VASP, lined up by the atoms' potentials in each slab's middle, and followed to the interface along any field there.", "check_against_measurements": {"summary": "The barriers were compared with published measurements on 249 pairs, whatever face was measured and with a pair's two barriers related by its measured gap, and were 0.45 eV off for electrons and 0.53 for holes (root mean square), with the largest misses on wide gaps. Their differences between two substrates under one metal beat predicting none, though for electrons only narrowly without the gaps of over 5 eV, but those between two metals on one substrate didn't: they were 0.44 eV off against 0.38, though 70% of those measured at 0.2 eV or more had the right sign. The works were compared with those of 62 pairs, mostly from liquid drops on ceramics or glass and then raised by 28% (the median by which the solid metals' calculated surface energies exceed their liquids' measured surface tensions), and were 0.76 J/m² too high on average, most of all on nitrides, SiC and diamond, and their differences were worse than predicting none (1.04 against 0.54 J/m²). The dipole is unchecked. Where two metals' barriers were calculated to differ by 0.65 eV or more, the measured difference was typically a third of that, so a ranking of metals is the calculation's, and may not hold in real contacts. The 25 electron barriers that were calculated at 0.6 eV or less, with 1.5 eV or more for holes, were 0.5 eV too low on average. About a fifth of the library was added after this comparison: most of its magnets, ordered alloys and semimetals, every crystal of over 24 atoms, and those with Pr, Nd or a noble gas. Eleven electron barriers with those metals, seven of them Cr's, were then 0.77 eV off, or 0.43 without Cr on BN, which was 2.2 eV too low. Three more were stopped unfinished.", "properties": {"electron barrier": {"bar": "missed, with an error in a change of substrate of 0.63 eV, against a bar of 0.40 and 1.31 for predicting no change", "least_change_taken_as_resolved": "0.65 eV"}, "hole barrier": {"bar": "missed, with an error in a change of substrate of 0.80 eV, against a bar of 0.40 and 1.71 for predicting no change", "least_change_taken_as_resolved": "0.8 eV"}}, "failed": {"a barrier's change between two metals on one substrate": "an error of 0.44 eV, against a bar of 0.40 and 0.38 for predicting no change", "work of separation": "an error in a change of 1.04 J/m², against a bar of 0.45 and 0.54 for predicting no change"}}, "known_limit": "Against measurements of liquid metals on crystals with a gap, this method's works of separation did worse than predicting no change. They are those of ideal, clean faces, and can be many times the measured ones, above all on diamond, SiC and nitrides.", "warnings": ["Under this face, AlGaN₂'s ordered cell has planes with unlike shares of Ga and Al, where a random alloy's are alike. So its bare levels and the values belong to this ordering and ending, and needn't be the alloy's.", "AlGaN₂ is a small ordered cell, which stands for a crystal whose mixed atoms are usually disordered. Its gap and band edges may differ from a random one's by a few tenths of an eV.", "Nothing tests how far the two crystals would react in time, or whether this interface could be grown. Other faces, endings or oxygen contents can give very different values."], "substrate": {"formula": "AlGaN2", "space_group": "Pmc2_1", "lattice_lengths_A": [3.141, 5.435, 5.088], "face": "(010)", "cells_in_the_ending": 1, "outer_planes_before_relaxing": "GaN, AlN at 0.9 Å, AlN at 2.7 Å", "on_the_relaxed_bare_face": "each element's outermost atom lies at a depth of 0.0 Å for N, 0.2 Å for Ga and 0.8 Å for Al", "hse06_gap_eV": 4.39, "r2scan_rvv10_gap_without_spin_orbit_coupling_eV": 3.55, "spin_orbit_coupling_included": true, "bare_ionisation_energy_eV": 6.84, "bare_electron_affinity_eV": 2.45}, "film": {"formula": "Ti", "space_group": "P6_3/mmc", "lattice_lengths_A": [2.93, 2.93, 4.638], "face": "(10-11)", "cells_in_the_ending": 1, "outer_planes_before_relaxing": "Ti, Ti at 0.4 Å, Ti at 2.2 Å, Ti at 2.6 Å", "note": "The lattice lengths are the unstrained crystal's, and the bare levels the strained film's.", "bare_work_function_eV": 3.94}, "fit": "4 cells of Ti(10-11) on 4 of AlGaN₂(010), with [1-210] along [10-1], in 63.9 Å² and 176 atoms; the film is strained by +4.6% and −1.4% in the plane and −1.9% along its normal", "values": {"electron_barrier_eV": 2.0, "hole_barrier_eV": 2.39, "work_of_separation_J_per_m2": 3.69, "shortest_distance_across_A": 1.89, "interface_dipole_eV": -0.51}, "standard_errors": {}, "definitions": {"electron_barrier_eV": "The substrate's conduction edge less the Fermi level.", "hole_barrier_eV": "The Fermi level less the substrate's valence edge.", "work_of_separation_J_per_m2": "The energy to part the interface into two relaxed slabs, with the film still strained.", "shortest_distance_across_A": "The shortest distance between an atom of the substrate and one of the film.", "interface_dipole_eV": "How far joining raises the film's levels against the substrate's, from where a common vacuum level puts them."}, "search": ["the learned potential PET-MAD, with D3's dispersion, relaxed 32 placings, and has a work of separation of 3.82 J/m² for this one", "AlGaN₂ ends, before relaxing and in one cell of its face, in GaN, AlN at 0.9 Å, AlN at 2.7 Å", "Ti ends, before relaxing and in one cell of its face, in Ti, Ti at 0.4 Å, Ti at 2.2 Å, Ti at 2.6 Å", "AlGaN₂'s indices are on its ordered cell's axes, and its (010) is the (10-10) face of its parent wurtzite"], "other_endings": [], "bonding": "shortest distance across 1.89 Å (Ti–N, the film's atom first); contacts within 1.17 times their covalent radii and 0.7 Å of both atoms' shortest: Ti–N 6.3 per nm² at 1.89–1.93 Å, Ti–Ga 12.5 per nm² at 2.77–2.98 Å", "structure": {"cell_A": [[3.141, 5.088, 0.0], [-9.424, 5.088, 0.0], [0.0, 0.0, 46.08]], "symbols": "Ga N Al N N Al N Ga Ga N Al N N Al N Ga Ga N Al N N Al N Ga Ga N Al N N Al N Ga Ga N Al N N Al N Ga Ga N Al N N Al N Ga Ga N Al N N Al N Ga Ga N Al N N Al N Ga Ga N Al N N Al N Ga Ga N Al N N Al N Ga Ga N Al N N Al N Ga Ga N Al N N Al N Ga Ga N Al N N Al N Ga Ga N Al N N Al N Ga Ga N Al N N Al N Ga Ga N Al N N Al N Ga Ti Ti Ti Ti Ti Ti Ti Ti Ti Ti Ti Ti Ti Ti Ti Ti Ti Ti Ti Ti Ti Ti Ti Ti Ti Ti Ti Ti Ti Ti Ti Ti Ti Ti Ti Ti Ti Ti Ti Ti Ti Ti Ti Ti Ti Ti Ti Ti", "substrate_atoms": 128, "positions_from_the_learned_potential_A": [[-6.28, 5.26, 6.75], [-6.28, 7.05, 6.53], [-4.71, 7.62, 7.3], [-7.85, 4.42, 7.4], [-4.71, 6.98, 9.14], [-4.71, 5.1, 9.22], [-6.28, 9.59, 10.05], [-6.28, 7.62, 10.07], [-6.28, 5.09, 11.91], [-6.28, 7.05, 11.93], [-4.71, 7.63, 12.81], [-7.85, 4.43, 12.84], [-4.71, 6.98, 14.57], [-4.71, 5.09, 14.61], [-6.28, 9.6, 15.48], [-6.28, 7.63, 15.51], [-6.28, 5.09, 17.34], [-6.28, 7.05, 17.37], [-4.71, 7.63, 18.24], [-7.85, 4.43, 18.28], [-4.71, 6.98, 20.01], [-4.71, 5.09, 20.04], [-6.28, 9.6, 20.92], [-6.28, 7.63, 20.95], [-6.28, 5.09, 22.76], [-6.28, 7.05, 22.81], [-4.71, 7.65, 23.67], [-7.85, 4.45, 23.71], [-4.72, 6.98, 25.45], [-4.71, 5.1, 25.46], [-6.27, 9.64, 26.32], [-6.27, 7.61, 26.46], [-3.14, 5.26, 6.75], [-3.14, 7.05, 6.53], [-1.57, 7.62, 7.3], [-4.71, 4.42, 7.4], [-1.57, 6.98, 9.14], [-1.57, 5.1, 9.22], [-6.28, 4.5, 10.05], [-3.14, 7.62, 10.07], [-3.14, 5.09, 11.91], [-3.14, 7.05, 11.93], [-4.71, 2.54, 12.81], [-4.71, 4.43, 12.84], [-1.57, 6.98, 14.57], [-1.57, 5.09, 14.61], [-6.28, 4.51, 15.48], [-3.14, 7.63, 15.51], [-3.14, 5.09, 17.34], [-3.14, 7.05, 17.37], [-4.71, 2.54, 18.24], [-4.71, 4.43, 18.28], [-1.57, 6.98, 20.01], [-1.57, 5.09, 20.04], [-6.28, 4.51, 20.92], [-3.14, 7.63, 20.95], [-3.15, 5.09, 22.76], [-3.15, 7.05, 22.81], [-4.72, 2.55, 23.66], [-4.71, 4.44, 23.71], [-1.59, 6.94, 25.43], [-1.6, 5.05, 25.44], [-6.28, 4.51, 26.31], [-3.14, 7.57, 26.42], [-0.0, 0.17, 6.75], [0.0, 1.96, 6.53], [-7.85, 7.62, 7.3], [1.57, 4.42, 7.4], [-7.85, 6.98, 9.14], [-7.85, 5.1, 9.22], [-0.0, 4.5, 10.05], [-0.0, 2.53, 10.07], [-0.0, 0.0, 11.91], [0.0, 1.96, 11.93], [1.57, 2.54, 12.81], [1.57, 4.43, 12.84], [-7.85, 6.98, 14.57], [-7.85, 5.09, 14.61], [0.0, 4.51, 15.48], [0.0, 2.55, 15.51], [-0.0, 0.0, 17.34], [0.0, 1.96, 17.37], [1.57, 2.54, 18.24], [1.57, 4.43, 18.28], [-7.85, 6.98, 20.01], [-7.85, 5.09, 20.04], [0.0, 4.51, 20.92], [0.0, 2.55, 20.95], [-9.42, 5.1, 22.75], [0.01, 1.97, 22.81], [1.58, 2.56, 23.66], [1.58, 4.44, 23.69], [-7.83, 7.0, 25.44], [-7.84, 5.12, 25.45], [-0.0, 4.49, 26.25], [0.02, 2.46, 26.43], [-0.0, 5.26, 6.75], [-3.14, 1.96, 6.53], [-1.57, 2.53, 7.3], [-1.57, 4.42, 7.4], [-1.57, 1.89, 9.14], [1.57, 5.1, 9.22], [-3.14, 4.5, 10.05], [-3.14, 2.53, 10.07], [-0.0, 5.09, 11.91], [-3.14, 1.96, 11.93], [-1.57, 2.54, 12.81], [-1.57, 4.43, 12.84], [-1.57, 1.89, 14.57], [1.57, 5.09, 14.61], [-3.14, 4.51, 15.48], [-3.14, 2.55, 15.51], [-0.0, 5.09, 17.34], [-3.14, 1.96, 17.37], [-1.57, 2.54, 18.24], [-1.57, 4.43, 18.28], [-1.57, 1.89, 20.01], [1.57, 5.09, 20.04], [-3.14, 4.51, 20.92], [-3.14, 2.55, 20.95], [-0.0, 5.09, 22.76], [-3.14, 1.96, 22.81], [-1.57, 2.55, 23.66], [-1.58, 4.43, 23.69], [-1.57, 1.88, 25.44], [1.58, 5.09, 25.43], [-3.16, 4.45, 26.33], [-3.16, 2.41, 26.42], [-3.04, 6.76, 39.55], [-7.52, 4.14, 39.12], [-6.78, 8.73, 37.54], [-4.14, 7.4, 37.09], [-7.99, 4.33, 35.33], [-5.39, 3.01, 34.92], [-4.54, 7.58, 33.15], [-9.04, 4.97, 32.81], [-2.73, 8.17, 30.92], [-5.73, 8.13, 30.74], [-6.21, 9.74, 28.25], [-6.23, 4.46, 28.23], [0.88, 2.95, 39.55], [-0.46, 5.41, 39.12], [-2.85, 4.91, 37.54], [-0.21, 3.59, 37.09], [-0.92, 5.61, 35.33], [1.68, 4.28, 34.92], [-0.61, 3.76, 33.15], [-1.92, 6.27, 32.73], [1.4, 4.66, 30.74], [-1.54, 4.56, 30.51], [-1.7, 6.88, 28.78], [0.01, 4.56, 28.15], [-4.62, 4.22, 39.55], [-5.95, 6.69, 39.12], [-8.35, 6.18, 37.54], [-5.71, 4.86, 37.09], [-6.42, 6.88, 35.33], [-3.82, 5.56, 34.92], [-6.11, 5.03, 33.15], [-7.47, 7.55, 32.74], [-4.27, 5.58, 30.89], [-7.29, 5.47, 30.61], [-7.78, 7.42, 28.9], [-4.62, 7.18, 28.76], [-0.69, 0.4, 39.55], [-2.03, 2.87, 39.12], [-1.28, 7.45, 37.54], [-1.78, 1.05, 37.09], [-2.49, 3.06, 35.33], [0.11, 1.74, 34.92], [-2.18, 1.22, 33.15], [-3.5, 3.74, 32.83], [-0.22, 1.96, 30.99], [-3.09, 2.16, 30.75], [-3.28, 4.35, 28.26], [-1.58, 2.02, 28.73]], "relaxed_positions_A": [[-6.28, 5.26, 6.75], [-6.28, 7.05, 6.53], [-4.71, 7.62, 7.3], [-7.85, 4.42, 7.4], [-4.71, 6.98, 9.14], [-4.71, 5.1, 9.22], [-6.28, 9.59, 10.05], [-6.28, 7.62, 10.07], [-6.28, 5.09, 11.91], [-6.28, 7.05, 11.93], [-4.71, 7.63, 12.81], [-7.85, 4.43, 12.84], [-4.71, 6.98, 14.57], [-4.71, 5.09, 14.61], [-6.28, 9.6, 15.48], [-6.28, 7.63, 15.51], [-6.28, 5.09, 17.34], [-6.28, 7.05, 17.37], [-4.71, 7.63, 18.24], [-7.85, 4.43, 18.28], [-4.71, 6.98, 20.01], [-4.71, 5.09, 20.04], [-6.28, 9.6, 20.92], [-6.28, 7.63, 20.95], [-6.28, 5.09, 22.77], [-6.28, 7.05, 22.8], [-4.71, 7.64, 23.68], [-7.85, 4.44, 23.71], [-4.72, 6.96, 25.44], [-4.71, 5.08, 25.48], [-6.27, 9.62, 26.34], [-6.29, 7.58, 26.49], [-3.14, 5.26, 6.75], [-3.14, 7.05, 6.53], [-1.57, 7.62, 7.3], [-4.71, 4.42, 7.4], [-1.57, 6.98, 9.14], [-1.57, 5.1, 9.22], [-6.28, 4.5, 10.05], [-3.14, 7.62, 10.07], [-3.14, 5.09, 11.91], [-3.14, 7.05, 11.93], [-4.71, 2.54, 12.81], [-4.71, 4.43, 12.84], [-1.57, 6.98, 14.57], [-1.57, 5.09, 14.61], [-6.28, 4.51, 15.48], [-3.14, 7.63, 15.51], [-3.14, 5.09, 17.34], [-3.14, 7.05, 17.37], [-4.71, 2.54, 18.24], [-4.71, 4.43, 18.28], [-1.57, 6.98, 20.01], [-1.57, 5.09, 20.04], [-6.28, 4.51, 20.92], [-3.14, 7.63, 20.95], [-3.15, 5.09, 22.77], [-3.15, 7.05, 22.8], [-4.72, 2.54, 23.68], [-4.71, 4.43, 23.71], [-1.59, 6.91, 25.42], [-1.6, 5.03, 25.46], [-6.28, 4.48, 26.33], [-3.14, 7.52, 26.44], [-0.0, 0.17, 6.75], [0.0, 1.96, 6.53], [-7.85, 7.62, 7.3], [1.57, 4.42, 7.4], [-7.85, 6.98, 9.14], [-7.85, 5.1, 9.22], [-0.0, 4.5, 10.05], [-0.0, 2.53, 10.07], [0.0, 0.0, 11.91], [0.0, 1.96, 11.93], [1.57, 2.54, 12.81], [1.57, 4.43, 12.84], [-7.85, 6.98, 14.57], [-7.85, 5.09, 14.61], [0.0, 4.51, 15.48], [0.0, 2.55, 15.51], [0.0, 0.0, 17.34], [0.0, 1.96, 17.37], [1.57, 2.54, 18.24], [1.57, 4.43, 18.28], [-7.85, 6.98, 20.01], [-7.85, 5.09, 20.04], [0.0, 4.51, 20.92], [0.0, 2.55, 20.95], [-9.41, 5.1, 22.77], [0.01, 1.97, 22.8], [1.58, 2.55, 23.67], [1.58, 4.44, 23.69], [-7.82, 6.98, 25.43], [-7.83, 5.1, 25.47], [0.01, 4.48, 26.26], [0.05, 2.43, 26.47], [-0.0, 5.26, 6.75], [-3.14, 1.96, 6.53], [-1.57, 2.53, 7.3], [-1.57, 4.42, 7.4], [-1.57, 1.89, 9.14], [1.57, 5.1, 9.22], [-3.14, 4.5, 10.05], [-3.14, 2.53, 10.07], [0.0, 5.09, 11.91], [-3.14, 1.96, 11.93], [-1.57, 2.54, 12.81], [-1.57, 4.43, 12.84], [-1.57, 1.89, 14.57], [1.57, 5.09, 14.61], [-3.14, 4.51, 15.48], [-3.14, 2.55, 15.51], [0.0, 5.09, 17.34], [-3.14, 1.96, 17.37], [-1.57, 2.54, 18.24], [-1.57, 4.43, 18.28], [-1.57, 1.89, 20.01], [1.57, 5.09, 20.04], [-3.14, 4.51, 20.92], [-3.14, 2.55, 20.95], [-0.0, 5.09, 22.77], [-3.14, 1.96, 22.8], [-1.57, 2.54, 23.67], [-1.58, 4.43, 23.69], [-1.55, 1.88, 25.44], [1.6, 5.09, 25.45], [-3.16, 4.43, 26.35], [-3.17, 2.36, 26.46], [-3.06, 6.78, 39.6], [-7.54, 4.16, 39.18], [-6.79, 8.75, 37.6], [-4.15, 7.42, 37.14], [-8.0, 4.35, 35.38], [-5.4, 3.03, 34.97], [-4.55, 7.6, 33.2], [-9.08, 4.96, 32.85], [-2.7, 8.21, 30.92], [-5.74, 8.15, 30.77], [-6.25, 9.76, 28.26], [-6.22, 4.45, 28.24], [0.87, 2.97, 39.6], [-0.47, 5.43, 39.18], [-2.86, 4.93, 37.6], [-0.22, 3.61, 37.14], [-0.93, 5.63, 35.38], [1.67, 4.3, 34.97], [-0.62, 3.78, 33.2], [-1.98, 6.29, 32.76], [1.35, 4.64, 30.79], [-1.6, 4.49, 30.53], [-1.77, 6.77, 28.78], [0.11, 4.61, 28.14], [-4.63, 4.24, 39.6], [-5.96, 6.71, 39.18], [-8.36, 6.2, 37.6], [-5.72, 4.88, 37.14], [-6.43, 6.9, 35.38], [-3.83, 5.58, 34.97], [-6.12, 5.05, 33.2], [-7.51, 7.56, 32.77], [-4.32, 5.63, 30.96], [-7.32, 5.48, 30.62], [-7.76, 7.42, 28.95], [-4.63, 7.1, 28.74], [-0.7, 0.42, 39.6], [-2.04, 2.89, 39.18], [-1.29, 7.47, 37.6], [-1.79, 1.07, 37.14], [-2.5, 3.08, 35.38], [0.1, 1.76, 34.97], [-2.19, 1.24, 33.2], [-3.57, 3.73, 32.83], [-0.27, 1.93, 31.07], [-3.14, 2.11, 30.75], [-3.34, 4.39, 28.26], [-1.52, 2.06, 28.74]], "largest_force_eV_per_A": 0.053}, "run_times": ["structure search with the learned potential PET-MAD and D3 (176 atoms): 298 s on 16 vCPUs (Intel Xeon).", "r²SCAN+rVV10 potentials and edges of a bulk crystal in our DFT code (8 atoms): 5 s on 16 vCPUs (AMD EPYC).", "HSE06 band edges of a bulk crystal in our DFT code (8 atoms): 7 s on 16 vCPUs (AMD EPYC).", "r²SCAN+rVV10 relaxation of a slab in our DFT code, 3 runs (48 to 176 atoms): 97 to 497 s each on 16 vCPUs (AMD EPYC).", "r²SCAN+rVV10 single point of a slab in our DFT code (176 atoms): 308 s on 60 vCPUs (Intel Xeon).", "r²SCAN+rVV10 single point of a slab in our DFT code, 2 runs (48 to 128 atoms): 171 to 193 s each on 16 vCPUs (Intel Xeon)."]}